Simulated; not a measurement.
{"reaction": "Ni(acac)2 + Si2H6 → NiH(acac) + CH3C(O)CHC(CH3)OSiH2SiH3", "what": "Exchange of ligands in the gas: acac on Ni changes places with H on the Si of Si2H6.", "abbreviations": {"acac": "acetylacetonate, C5H7O2"}, "about": "One reaction of two uncharged molecules in the gas. The first is a precursor for atomic layer or chemical vapour deposition, a fragment of one or the product of its earlier exchanges, and the other a co-reactant, etchant, by-product or radical that it may meet. Such reactions run where doses overlap, and are only analogues of those on a surface. The reaction was listed by rule, so the same pair may react faster in another way, and its molecules may never have been made. Each is taken as a monomer, though some, such as BH3 and many of Al's, dimerise. Formulas show which atoms are joined, and no multiple bonds.", "method": {"program": "PySCF 2.15.1, in Gaussian basis sets with density fitting. Elements beyond Kr have scalar-relativistic core potentials, and lighter ones no relativity.", "search": "The learned potential OrbMol-v2 searched each molecule's shapes, conformers and spins. It sought the path from random guesses with the bonds half made, and by drawing the free molecules together, and followed each saddle down on both sides. Isomers of one complex are taken to interconvert freely.", "structures": "The lowest few forms of each molecule and the lowest path's saddles were relaxed in ωB97X-D3(BJ), in def2-TZVP with def2-SVP on C and H. So were that path's intermediates, and the reactants' complex and the deepest one where the potential binds them by over 34 kJ/mol, in one whole spin. That functional also gave the harmonic vibrations (by finite differences), the dipoles, the Mayer bond orders and the Hirshfeld charges, whose free atoms are spherical, spin-restricted Hartree–Fock ones.", "energies": "Single points on those structures in def2-TZVPD, with no counterpoise correction. ωB97M-V is the main method, and each molecule has the spin that is lowest in it. Open shells are unrestricted, and so is a singlet saddle, pair's complex or molecule with a partly filled d shell, where ωB97X-D3(BJ) finds that lower. Those states were tested for stability only in that functional, from which the others start. The d⁰ molecules of Cr, Ru and Os were tested too, unless a doubt says otherwise, but are taken as open shells only where all four functionals prefer that by 8 kJ/mol or more, since exact exchange favours it. Other singlet molecules are restricted and untested. r²SCAN has no exact exchange, and usually puts barriers too low. Spin–orbit coupling is left out, but for the levels of free O, OH and halogen atoms, which are from separate first-order PBE0 runs in our DFT code.", "thermal_terms": "Ideal gases at 1 bar, of rigid rotors with unscaled harmonic vibrations, each in one conformer. The entropy of modes under about 100 cm⁻¹ is damped by Grimme's formula. All the methods share these terms."}, "known_errors": ["Against measurements on small molecules, ωB97M-V missed three of our five marks. Its reaction enthalpies are off by 7 kJ/mol on average (8%) in 27 cases with no transition metal, which passed, and by 20 (24%) in 14 with one, which missed. Its 16 rates of abstraction are off threefold on average, which passed. Its 12 other rates are off twentyfold, and their changes between like cases by 106%, which missed. The worst are its only two of transition metals: Ti(NMe2)4 with NH3 is ten million times too slow, for no known reason, and Fe(CO)4 with H2, which changes spin, 20,000 times too fast. Its 20 activation energies are off by 7 kJ/mol (42%), which missed. In that order CCSD(T), which lacks that Ti case, is off by 6%, 16%, elevenfold, eightfold and 21%. Four more cases have no calculated rate. Nearly all the rates are of silanes and germanes, and none is of Mo, W, Ru, Rh or Ir, nor of an exchange between centres, a silylation, an addition to an oxo or a transfer of O.", "In 47 random cases with a rate, most of them small, a separate search from other random starts gave one over ten times higher in 1 (2%), by 300,000 times, and over ten times lower in 2.", "DFT refines only the potential's lowest saddle for a stage, unless that fails. "], "molecules": {"Ni(acac)2": {"spin": "triplet", "other_spins_over_it_kJ_mol": {"singlet": {"ωB97M-V": 2.5, "PW6B95-D3(BJ)": -3.7, "PBE0-D3(BJ)": 3.9, "r²SCAN-D4": -16.6}}, "reacting_bonds": ["Ni–O 1.93 Å, order 0.53; summed over that group's 2 donor atoms, 1.03"], "charges_e": ["Ni +0.42"], "dipole_D": 0.79, "symmetry_number": 2}, "Si2H6": {"spin": "singlet", "reacting_bonds": ["Si–H 1.49 Å, order 0.95"], "charges_e": ["Si +0.20"], "dipole_D": 0.0, "symmetry_number": 6}, "NiH(acac)": {"spin": "triplet", "other_spins_over_it_kJ_mol": {"singlet, as one determinant that mixes spins (⟨S²⟩ is 0.60 in ωB97M-V), so the pure spin's gap can be twice this": {"ωB97M-V": 28.2, "PW6B95-D3(BJ)": 25.4, "PBE0-D3(BJ)": 30.5, "r²SCAN-D4": 25.6}}, "reacting_bonds": ["Ni–H 1.53 Å, order 0.98"], "charges_e": ["Ni +0.32"], "dipole_D": 3.61, "symmetry_number": 1}, "CH3C(O)CHC(CH3)OSiH2SiH3": {"spin": "singlet", "reacting_bonds": ["Si–O 1.70 Å, order 0.93; summed over that group's 2 donor atoms, 1.09"], "charges_e": ["Si +0.28"], "dipole_D": 3.68, "symmetry_number": 1}}, "reaction_enthalpy_at_298_K_kJ_mol": {"ωB97M-V": 132.6, "PW6B95-D3(BJ)": 136.0, "PBE0-D3(BJ)": 140.6, "r²SCAN-D4": 146.3, "range": "13.7 kJ/mol, 10% of their mean size", "signs": "agree"}, "of_which_zero_point_kJ_mol": -0.6, "reaction_entropy_at_298_K_J_mol_K": 26.9, "ωB97M-V_reaction_free_energy_at_1_bar_kJ_mol": {"100 °C": 122.1, "200 °C": 118.9, "300 °C": 115.5, "400 °C": 112.0}, "paths": [{"whole_spin": "triplet", "tries": 240, "path": "The lowest found, which DFT didn't confirm whole, so it has no rate. A lower one may exist.", "stages": [{"no_saddle_in_DFT": "The potential has one between the reactants' complex and the products' complex. Its run crashed, or ran out of time or memory."}], "lowest_complexes_found": [{"what": "the reactants' complex", "enthalpy_over_the_free_reactants_at_298_K_kJ_mol": {"ωB97M-V": -25.2, "PW6B95-D3(BJ)": -25.4, "PBE0-D3(BJ)": -22.4, "r²SCAN-D4": -25.6, "range": "3.2 kJ/mol, 13% of their mean size", "signs": "agree"}, "entropy_at_298_K_J_mol_K": -163.9, "parting": ["Ni–O 1.94 Å, order 0.52; summed over that group's 2 donor atoms, 1.00", "Si–H 1.50 Å, order 0.81"], "forming": ["Ni–H 2.02 Å, order 0.15", "Si–O 3.02 Å, order 0.00"], "charge_on_the_first_reactants_atoms_e": 0.02, "spin_on_them": 1.96}]}], "doubts": ["Some of these results are doubtful; see the notes after them."], "notes_on_the_results": {"doubts": ["Ni(acac)2 is lower as a singlet in PW6B95-D3(BJ) (4 kJ/mol) and r²SCAN-D4 (17 kJ/mol), but every method's values are for the triplet."]}, "run_times": ["search over shapes, conformers and spins, with the learned potential OrbMol-v2 (29 atoms): 203 s on 16 vCPUs (AMD EPYC).", "ωB97X-D3(BJ) relaxations and vibrations, and single points in four functionals, in PySCF (29 atoms): 9,470 s on 16 vCPUs (AMD EPYC).", "search over shapes, conformers and spins, with the learned potential OrbMol-v2, 3 runs (8 to 21 atoms): 16 to 90 s each on 4 vCPUs (AMD EPYC, Intel Xeon).", "ωB97X-D3(BJ) relaxations and vibrations, and single points in four functionals, in PySCF (8 atoms): 60 s on 4 vCPUs (AMD EPYC).", "ωB97X-D3(BJ) relaxations and vibrations, and single points in four functionals, in PySCF, 2 runs (16 to 21 atoms): 1,073 to 4,792 s each on 8 vCPUs (AMD EPYC, Intel Xeon).", "search for a reaction's path, with the learned potential OrbMol-v2, 2 runs (37 atoms): 1,894 to 2,623 s each on 16 vCPUs (AMD EPYC, Intel Xeon).", "a saddle search in PySCF, with no result as it passed its time limit: 60,004 s on 32 vCPUs (Intel Xeon).", "a saddle search in PySCF, with no result as it passed its time limit: 60,004 s on 60 vCPUs (Intel Xeon).", "ωB97X-D3(BJ) relaxation of a complex, its vibrations, and single points in four functionals, in PySCF (37 atoms): 13,747 s on 32 vCPUs (AMD EPYC)."]}